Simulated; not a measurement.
{"reaction": "Mo(CH2CHCH2)4 + SiH2Cl2 → Mo(CH2CHCH2)3Cl + SiH2ClCH2CHCH2", "what": "Exchange of ligands in the gas: CH2CHCH2 on Mo changes places with Cl on the Si of SiH2Cl2.", "abbreviations": {"CH2CHCH2": "allyl"}, "about": "One reaction of two uncharged molecules in the gas. The first is a precursor for atomic layer or chemical vapour deposition, a fragment of one or the product of its earlier exchanges, and the other a co-reactant, etchant, by-product or radical that it may meet. Such reactions run where doses overlap, and are only analogues of those on a surface. The reaction was listed by rule, so the same pair may react faster in another way, and its molecules may never have been made. Each is taken as a monomer, though some, such as BH3 and many of Al's, dimerise. Formulas show which atoms are joined, and no multiple bonds.", "method": {"program": "PySCF 2.15.1, in Gaussian basis sets with density fitting. Elements beyond Kr have scalar-relativistic core potentials, and lighter ones no relativity.", "search": "The learned potential OrbMol-v2 searched each molecule's shapes, conformers and spins. It sought the path from random guesses with the bonds half made, and by drawing the free molecules together, and followed each saddle down on both sides. Isomers of one complex are taken to interconvert freely.", "structures": "The lowest few forms of each molecule and the lowest path's saddles were relaxed in ωB97X-D3(BJ), in def2-TZVP with def2-SVP on C and H. So were that path's intermediates, and the reactants' complex and the deepest one where the potential binds them by over 34 kJ/mol, in one whole spin. That functional also gave the harmonic vibrations (by finite differences), the dipoles, the Mayer bond orders and the Hirshfeld charges, whose free atoms are spherical, spin-restricted Hartree–Fock ones.", "energies": "Single points on those structures in def2-TZVPD, with no counterpoise correction. ωB97M-V is the main method, and each molecule has the spin that is lowest in it. Open shells are unrestricted, and so is a singlet saddle, pair's complex or molecule with a partly filled d shell, where ωB97X-D3(BJ) finds that lower. Those states were tested for stability only in that functional, from which the others start. The d⁰ molecules of Cr, Ru and Os were tested too, unless a doubt says otherwise, but are taken as open shells only where all four functionals prefer that by 8 kJ/mol or more, since exact exchange favours it. Other singlet molecules are restricted and untested. r²SCAN has no exact exchange, and usually puts barriers too low. Spin–orbit coupling is left out, but for the levels of free O, OH and halogen atoms, which are from separate first-order PBE0 runs in our DFT code.", "thermal_terms": "Ideal gases at 1 bar, of rigid rotors with unscaled harmonic vibrations, each in one conformer. The entropy of modes under about 100 cm⁻¹ is damped by Grimme's formula. All the methods share these terms.", "rates": "Transition-state theory from the free reactants over each saddle, with Eckart's tunnelling. That is in series with their meeting, as hard spheres 5 Å across, and with the products' parting, by detailed balance with such a meeting (or for a single product, with its falling apart at kT/h). They're forward rates, in the limit of high pressure, with any complex in a steady state. An error of 10 kJ/mol changes one eightfold at 300 °C. The shared entropies' error can be tenfold too, and isn't in the spread."}, "known_errors": ["Against measurements on small molecules, ωB97M-V missed three of our five marks. Its reaction enthalpies are off by 7 kJ/mol on average (8%) in 27 cases with no transition metal, which passed, and by 20 (24%) in 14 with one, which missed. Its 16 rates of abstraction are off threefold on average, which passed. Its 12 other rates are off twentyfold, and their changes between like cases by 106%, which missed. The worst are its only two of transition metals: Ti(NMe2)4 with NH3 is ten million times too slow, for no known reason, and Fe(CO)4 with H2, which changes spin, 20,000 times too fast. Its 20 activation energies are off by 7 kJ/mol (42%), which missed. In that order CCSD(T), which lacks that Ti case, is off by 6%, 16%, elevenfold, eightfold and 21%. Four more cases have no calculated rate. Nearly all the rates are of silanes and germanes, and none is of Mo, W, Ru, Rh or Ir, nor of an exchange between centres, a silylation, an addition to an oxo or a transfer of O.", "In 47 random cases with a rate, most of them small, a separate search from other random starts gave one over ten times higher in 1 (2%), by 300,000 times, and over ten times lower in 2.", "DFT refines only the potential's lowest saddle for a stage, unless that fails. "], "molecules": {"Mo(CH2CHCH2)4": {"spin": "singlet", "reacting_bonds": ["Mo–C 2.29 Å, order 0.52; summed over that group's 3 donor atoms, 1.93"], "charges_e": ["Mo +0.48"], "dipole_D": 0.01, "symmetry_number": 4}, "SiH2Cl2": {"spin": "singlet", "reacting_bonds": ["Si–Cl 2.04 Å, order 1.18"], "charges_e": ["Si +0.35"], "dipole_D": 1.23, "symmetry_number": 2}, "Mo(CH2CHCH2)3Cl": {"spin": "singlet", "reacting_bonds": ["Mo–Cl 2.39 Å, order 0.99"], "charges_e": ["Mo +0.54"], "dipole_D": 3.99, "symmetry_number": 1}, "SiH2ClCH2CHCH2": {"spin": "singlet", "reacting_bonds": ["Si–C 1.87 Å, order 1.05"], "charges_e": ["Si +0.34"], "dipole_D": 1.69, "symmetry_number": 1}}, "reaction_enthalpy_at_298_K_kJ_mol": {"ωB97M-V": 19.9, "PW6B95-D3(BJ)": 30.6, "PBE0-D3(BJ)": 19.0, "r²SCAN-D4": 17.2, "range": "13.4 kJ/mol, 62% of their mean size", "signs": "agree"}, "of_which_zero_point_kJ_mol": -10.0, "reaction_entropy_at_298_K_J_mol_K": 67.0, "ωB97M-V_reaction_free_energy_at_1_bar_kJ_mol": {"100 °C": -4.2, "200 °C": -9.6, "300 °C": -14.9, "400 °C": -20.0}, "paths": [{"whole_spin": "singlet", "tries": 288, "path": "The lowest that one search found. A lower one may exist.", "another_search": "Those tries were in two searches, and the other's path is 3.6 powers of ten slower at 300 °C in ωB97M-V.", "stages": [{"saddle_between": "the reactants' complex and the products' complex, by descents on the potential, whose saddle is like this one", "imaginary_mode_cm-1": "47i", "enthalpy_over_the_free_reactants_at_298_K_kJ_mol": {"ωB97M-V": 112.7, "PW6B95-D3(BJ)": 118.9, "PBE0-D3(BJ)": 106.2, "r²SCAN-D4": 113.5, "range": "12.7 kJ/mol, 11% of their mean size", "signs": "agree"}, "of_which_zero_point_kJ_mol": -0.8, "entropy_at_298_K_J_mol_K": -159.0, "parting": ["Mo–C 2.56 Å, order 0.45; summed over that group's 3 donor atoms, 0.71", "Si–Cl 2.35 Å, order 0.70"], "forming": ["Mo–Cl 4.22 Å, order 0.04", "Si–C 1.92 Å, order 0.94"], "charge_on_the_first_reactants_atoms_e": 0.56, "structure_Å": "Mo 0.00 0.00 0.00; C -1.80 -0.51 -3.30; H -1.95 0.53 -3.61; H -2.51 -1.15 -3.86; C -2.11 -0.71 -1.87; H -2.23 -1.74 -1.55; C -2.35 0.30 -0.98; H -2.39 1.33 -1.32; H -2.83 0.07 -0.03; C 0.99 0.39 1.98; H 2.08 0.50 1.96; H 0.63 -0.29 2.75; C 0.24 1.54 1.62; H 0.75 2.45 1.30; C -1.14 1.44 1.40; H -1.78 0.83 2.03; H -1.63 2.30 0.93; C 2.07 0.16 -0.84; H 2.98 -0.07 -0.28; H 1.88 -0.50 -1.70; C 1.54 1.45 -0.88; H 1.96 2.23 -0.24; C 0.29 1.62 -1.51; H 0.12 1.12 -2.48; H -0.23 2.58 -1.41; C 1.02 -2.01 0.42; H 1.55 -2.47 -0.42; H 1.60 -1.92 1.35; C -0.38 -2.18 0.44; H -0.82 -2.67 -0.44; C -1.18 -1.47 1.35; H -0.88 -1.33 2.38; H -2.27 -1.53 1.21; Cl -0.31 -3.13 -2.82; Si -0.15 -1.14 -4.07; H -0.27 -1.97 -5.28; H 1.12 -0.93 -3.37; Cl 0.15 0.74 -5.23"}]}], "rates": {"°C": [100, 200, 300, 400], "log10_rate_constant_cm3_per_molecule_and_s": {"ωB97M-V": [-30.6, -27.2, -25.0, -23.4], "PW6B95-D3(BJ)": [-31.5, -27.9, -25.5, -23.8], "PBE0-D3(BJ)": [-29.7, -26.5, -24.4, -22.9], "r²SCAN-D4": [-30.7, -27.3, -25.0, -23.4], "range": [1.8, 1.4, 1.1, 0.9]}, "ωB97M-V_log10_chance_per_collision": [-21.0, -17.7, -15.5, -13.9], "ωB97M-V_limited_at_300_°C_by": "a saddle", "ωB97M-V_tunnelling_factor_at_the_highest_saddle": [1.0, 1.0, 1.0, 1.0]}, "doubts": ["Some of these results are doubtful; see the notes after them."], "notes_on_the_results": {"doubts": ["On the potential the singlet saddle's descent towards the reactants stops in a strained form, about 110 kJ/mol over them. The way between the two wasn't sought, so the barrier may be higher."]}, "run_times": ["search over shapes, conformers and spins, with the learned potential OrbMol-v2, 2 runs (26 to 33 atoms): 248 to 251 s each on 16 vCPUs (AMD EPYC).", "ωB97X-D3(BJ) relaxations and vibrations, and single points in four functionals, in PySCF, 2 runs (26 to 33 atoms): 3,839 to 4,586 s each on 16 vCPUs (AMD EPYC).", "search over shapes, conformers and spins, with the learned potential OrbMol-v2, 2 runs (5 to 12 atoms): 13 to 20 s each on 4 vCPUs (Intel Xeon).", "ωB97X-D3(BJ) relaxations and vibrations, and single points in four functionals, in PySCF (5 atoms): 66 s on 4 vCPUs (AMD EPYC).", "ωB97X-D3(BJ) relaxations and vibrations, and single points in four functionals, in PySCF (12 atoms): 238 s on 8 vCPUs (Intel Xeon).", "search for a reaction's path, with the learned potential OrbMol-v2, 2 runs (38 atoms): 3,455 to 7,392 s each on 16 vCPUs (AMD EPYC).", "ωB97X-D3(BJ) saddle search and vibrations, and single points in four functionals, in PySCF, 2 runs (38 atoms): 7,762 to 9,103 s each on 32 vCPUs (AMD EPYC)."]}